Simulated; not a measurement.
{"formula": "RbCu3Sc2S5", "space_group": "Cmcm", "property": "effective masses", "method": {"name": "r²SCAN without spin–orbit coupling or phonons, as the bare bands' conductivity masses, averaged over each edge's carriers at 300 K", "program": "The DFT code and BoltzTraP2 26.3.1", "known_error": "In our tests against HSE06 with spin–orbit coupling, r²SCAN's mean masses were 8% off for the electrons of 12 semiconductors and 13% off for the holes of nine, which were mostly too light."}, "notes": ["A carrier's mass is the harmonic mean over directions.", "The distance to the next band is the least at one k-point, among the states within 0.1 eV of the edge.", "The remaining notes are on the crystal's structure and ground state.", "r²SCAN puts Cu's and Ag's filled d levels too high, so such a compound's gap is typically 0.6 to 1.1 eV too narrow, and can close."], "values": {"electron_mass_mₑ": 1.4, "electron_masses_by_direction_mₑ": {"along a": 0.55, "along b": 4.0, "along c": 35}, "electron_density_of_states_mass_mₑ": 3.4, "effective_density_of_conduction_states_at_300_K_per_cm3": 1.6e+20, "conduction_bottom_at": "Γ", "distance_to_the_next_conduction_band_eV": 0.0, "hole_mass_mₑ": 0.74, "hole_masses_by_direction_mₑ": {"along a": 0.36, "along c": 1.1, "along b": 2.3}, "hole_density_of_states_mass_mₑ": 0.89, "effective_density_of_valence_states_at_300_K_per_cm3": 2.1e+19, "valence_top_at": "Γ", "distance_to_the_next_valence_band_eV": 0.05}, "structure": {"cell": {"a": 3.806, "b": 13.705, "c": 15.774}, "sites": [["Rb", "4c", 0, 0.0649, 0.25], ["Cu", "4c", 0, 0.3496, 0.25], ["Cu", "8f", 0, 0.4177, 0.5395], ["Sc", "8f", 0, 0.1932, 0.5941], ["S", "4c", 0, 0.7594, 0.25], ["S", "8f", 0, 0.1733, 0.0675], ["S", "8f", 0, 0.4337, 0.1138]], "relaxed_in": "r²SCAN", "starting_structure": "a guess, made by putting other elements into another crystal's structure, and relaxing or resizing it with learned potentials"}, "ground_state": {"method": "r²SCAN", "program": "dft", "energy_above_hull_meV_per_atom": 0, "magnetic_order": "none"}, "run_times": {"this_property": ["r²SCAN single point with band energies, 6 runs (22 atoms, 24 k-points): from 13 s (bands at 48 k-points) to 61 s (bands at 320 k-points) on 16 vCPUs, summing to 3.4 min.", "BoltzTraP2, band interpolation and Boltzmann transport (22 atoms, 10 bands, 516 irreducible k-points): 23 s on 4 vCPUs (AMD EPYC).", "Together these used 56 vCPU-minutes."]}}